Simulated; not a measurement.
{"formula": "Fr2NaCdF6", "space_group": "Fm-3m", "property": "plasma frequency and Fermi velocity", "method": {"name": "r²SCAN", "program": "The DFT code and BoltzTraP2 26.3.1", "known_error": "In our tests on 28 metals, its plasma frequencies missed the measured ones by 13% in the median and were mostly too high, most of all in the magnets Fe and FeSn, at 1.7 and 2.6 times the measured."}, "notes": ["BoltzTraP2 interpolated the bands from 120 irreducible k-points. The sums over the Fermi surface are at 300 K, without spin–orbit coupling. The plasma frequency is Drude's, unscreened. All electrons are taken to have one mean free path λ, which isn't calculated. Correlations that make electrons heavier are left out.", "These are the figures of the magnetic order that is given, and can change much with that order.", "The remaining notes are on the crystal's structure and ground state.", "Nearly all the compounds of Fr from which the hull is built are copies of like elements' compounds, so a missing competing phase is likelier than usual.", "Without a U, r²SCAN can turn an insulating oxide or halide with moments into a metal.", "r²SCAN can give a metal moments that are too large, or that the real one lacks, and can choose the wrong order."], "caution": "The crystal's structure or ground state is in some doubt; see the notes after the results.", "values": {"plasma_frequency_eV": 0.68, "rms_fermi_velocity_1e5_m_per_s": 0.64, "resistivity_times_mean_free_path_1e-16_ohm_m2": 79.7, "spin_polarisation_of_current_percent": -100}, "structure": {"cell": {"a": 9.04}, "sites": [["Fr", "8c", 0.25, 0.25, 0.25], ["Na", "4a", 0, 0, 0], ["Cd", "4b", 0.5, 0.5, 0.5], ["F", "24e", 0.2613, 0, 0]], "relaxed_in": "r²SCAN", "starting_structure": "a guess, made by putting other elements into another crystal's structure, with its cell estimated from like compounds, by learned potentials and a fit to DFT's volumes"}, "ground_state": {"method": "r²SCAN", "program": "dft", "energy_above_hull_meV_per_atom": 9, "magnetic_order": "ferromagnetic"}, "notes_on_the_results": {"notes": ["The mean plasma frequency is 0.00 eV for the majority spin and 0.68 eV for the minority spin, which add in squares. In these sums the two spins have 0.00 and 0.79 states per eV and atom. With one relaxation time, the current's spin polarisation is 100%, in favour of the minority spin.", "The remaining notes are on the crystal's structure and ground state.", "The Cd ions lie on a symmetry axis and, by a rough count from the net moment, may have their d level partly filled. Uniform strains that split it led to no clearly lower state, but no run started from a Jahn–Teller distortion that alternates from ion to ion. So r²SCAN could have missed a gap that needs such a distortion, or an order of the orbitals or charges."]}, "run_times": {"this_property": ["r²SCAN single point with band energies (10 atoms, 8×8×8 k-mesh, bands at 22 k-points, spin-polarised): 59 s on 4 vCPUs (Intel Xeon).", "r²SCAN single point with band energies, 4 runs (10 atoms, 8×8×8 k-mesh, spin-polarised): from 16 s (bands at 56 k-points) to 48 s (bands at 320 k-points) on 16 vCPUs (Intel Xeon), summing to 2.0 min.", "BoltzTraP2, band interpolation and Boltzmann transport, 3 runs (10 atoms, 5 bands): from 3 s (56 irreducible k-points) to 4 s (22 irreducible k-points) on 4 vCPUs, summing to 10 s.", "Together these used 37 vCPU-minutes."]}}